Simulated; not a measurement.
{"reaction": "PtClF(CO)2 + HF → PtF2(CO)2 + HCl", "what": "Protolysis in the gas: the F of HF takes the place of Cl on Pt, and that leaves with its H.", "about": "One reaction of two uncharged molecules in the gas. The first is a precursor for atomic layer or chemical vapour deposition, a fragment of one or the product of its earlier exchanges, and the other a co-reactant, etchant, by-product or radical that it may meet. Such reactions run where doses overlap, and are only analogues of those on a surface. The reaction was listed by rule, so the same pair may react faster in another way, and its molecules may never have been made. Each is taken as a monomer, though some, such as BH3 and many of Al's, dimerise. Formulas show which atoms are joined, and no multiple bonds.", "method": {"program": "PySCF 2.15.1, in Gaussian basis sets with density fitting. Elements beyond Kr have scalar-relativistic core potentials, and lighter ones no relativity.", "search": "The learned potential OrbMol-v2 searched each molecule's shapes, conformers and spins. It sought the path from random guesses with the bonds half made, and by drawing the free molecules together, and followed each saddle down on both sides. Isomers of one complex are taken to interconvert freely.", "structures": "The lowest few forms of each molecule and the lowest path's saddles were relaxed in ωB97X-D3(BJ), in def2-TZVP with def2-SVP on C and H. So were that path's intermediates, and the reactants' complex and the deepest one where the potential binds them by over 34 kJ/mol, in one whole spin. That functional also gave the harmonic vibrations (by finite differences), the dipoles, the Mayer bond orders and the Hirshfeld charges, whose free atoms are spherical, spin-restricted Hartree–Fock ones.", "energies": "Single points on those structures in def2-TZVPD, with no counterpoise correction. ωB97M-V is the main method, and each molecule has the spin that is lowest in it. Open shells are unrestricted, and so is a singlet saddle, pair's complex or molecule with a partly filled d shell, where ωB97X-D3(BJ) finds that lower. Those states were tested for stability only in that functional, from which the others start. The d⁰ molecules of Cr, Ru and Os were tested too, unless a doubt says otherwise, but are taken as open shells only where all four functionals prefer that by 8 kJ/mol or more, since exact exchange favours it. Other singlet molecules are restricted and untested. r²SCAN has no exact exchange, and usually puts barriers too low. Spin–orbit coupling is left out, but for the levels of free O, OH and halogen atoms, which are from separate first-order PBE0 runs in our DFT code.", "CCSD(T)": "On restricted Hartree–Fock orbitals with a frozen core, in def2-TZVPP, plus MP2's change on going to def2-QZVPP. It isn't extrapolated to a complete basis. Transition metals' outer s and p shells, and the d shells of Ga to Br and In to I, are correlated in these valence bases with no counterpoise correction, which overbinds their saddles and complexes (by up to 26 kJ/mol, or 39%, in a few tests in MP2).", "thermal_terms": "Ideal gases at 1 bar, of rigid rotors with unscaled harmonic vibrations, each in one conformer. The entropy of modes under about 100 cm⁻¹ is damped by Grimme's formula. All the methods share these terms.", "rates": "Transition-state theory from the free reactants over each saddle, with Eckart's tunnelling. That is in series with their meeting, as hard spheres 5 Å across, and with the products' parting, by detailed balance with such a meeting (or for a single product, with its falling apart at kT/h). They're forward rates, in the limit of high pressure, with any complex in a steady state. An error of 10 kJ/mol changes one eightfold at 300 °C. The shared entropies' error can be tenfold too, and isn't in the spread."}, "known_errors": ["Against measurements on small molecules, ωB97M-V missed three of our five marks. Its reaction enthalpies are off by 7 kJ/mol on average (8%) in 27 cases with no transition metal, which passed, and by 20 (24%) in 14 with one, which missed. Its 16 rates of abstraction are off threefold on average, which passed. Its 12 other rates are off twentyfold, and their changes between like cases by 106%, which missed. The worst are its only two of transition metals: Ti(NMe2)4 with NH3 is ten million times too slow, for no known reason, and Fe(CO)4 with H2, which changes spin, 20,000 times too fast. Its 20 activation energies are off by 7 kJ/mol (42%), which missed. In that order CCSD(T), which lacks that Ti case, is off by 6%, 16%, elevenfold, eightfold and 21%. Four more cases have no calculated rate. Nearly all the rates are of silanes and germanes, and none is of Mo, W, Ru, Rh or Ir, nor of an exchange between centres, a silylation, an addition to an oxo or a transfer of O.", "In 47 random cases with a rate, most of them small, a separate search from other random starts gave one over ten times higher in 1 (2%), by 300,000 times, and over ten times lower in 2.", "DFT refines only the potential's lowest saddle for a stage, unless that fails. "], "molecules": {"PtClF(CO)2": {"spin": "singlet", "reacting_bonds": ["Pt–Cl 2.27 Å, order 0.83"], "charges_e": ["Pt +0.38"], "dipole_D": 5.88, "symmetry_number": 1}, "HF": {"spin": "singlet", "reacting_bonds": ["H–F 0.93 Å, order 0.97"], "dipole_D": 1.9, "symmetry_number": 1}, "PtF2(CO)2": {"spin": "singlet", "reacting_bonds": ["Pt–F 1.92 Å, order 0.69"], "charges_e": ["Pt +0.44"], "dipole_D": 6.1, "symmetry_number": 2}, "HCl": {"spin": "singlet", "reacting_bonds": ["H–Cl 1.28 Å, order 0.99"], "dipole_D": 1.26, "symmetry_number": 1}}, "reaction_enthalpy_at_298_K_kJ_mol": {"ωB97M-V": 63.3, "PW6B95-D3(BJ)": 64.0, "PBE0-D3(BJ)": 66.7, "r²SCAN-D4": 52.9, "CCSD(T)": 68.8, "range": "15.9 kJ/mol, 25% of their mean size", "signs": "agree"}, "of_which_zero_point_kJ_mol": -3.8, "reaction_entropy_at_298_K_J_mol_K": -3.2, "ωB97M-V_reaction_free_energy_at_1_bar_kJ_mol": {"100 °C": 64.4, "200 °C": 64.5, "300 °C": 64.7, "400 °C": 64.8}, "paths": [{"whole_spin": "singlet", "tries": 192, "path": "The lowest found. A lower one may exist.", "stages": [{"saddle_between": "the reactants' complex and the products' complex, by descents in DFT", "imaginary_mode_cm-1": "312i", "enthalpy_over_the_free_reactants_at_298_K_kJ_mol": {"ωB97M-V": 80.1, "PW6B95-D3(BJ)": 84.8, "PBE0-D3(BJ)": 79.7, "r²SCAN-D4": 63.1, "CCSD(T)": 90.3, "range": "27.2 kJ/mol, 34% of their mean size", "signs": "agree"}, "of_which_zero_point_kJ_mol": -1.6, "entropy_at_298_K_J_mol_K": -142.9, "parting": ["Pt–Cl 2.77 Å, order 0.33", "H–F 1.11 Å, order 0.50"], "forming": ["Pt–F 2.14 Å, order 0.34", "H–Cl 1.59 Å, order 0.46"], "charge_on_the_first_reactants_atoms_e": 0.09, "structure_Å": "Pt 0.00 0.00 0.00; C -1.17 -1.46 -0.31; O -1.86 -2.33 -0.53; C -0.35 0.10 1.82; O -0.55 0.20 2.93; Cl -1.29 0.93 -2.27; F 1.18 1.49 0.19; F 0.95 -0.36 -1.89; H 0.12 0.21 -2.36"}], "lowest_complexes_found": [{"what": "the reactants' complex", "enthalpy_over_the_free_reactants_at_298_K_kJ_mol": {"ωB97M-V": -44.2, "PW6B95-D3(BJ)": -40.0, "PBE0-D3(BJ)": -41.3, "r²SCAN-D4": -42.0, "range": "4.2 kJ/mol, 10% of their mean size", "signs": "agree"}, "entropy_at_298_K_J_mol_K": -123.3, "parting": ["Pt–Cl 2.27 Å, order 0.84", "H–F 0.96 Å, order 0.87"], "forming": ["Pt–F 3.44 Å, order 0.03", "H–Cl 4.34 Å, order 0.00"], "charge_on_the_first_reactants_atoms_e": 0.13}]}], "rates": {"°C": [100, 200, 300, 400], "log10_rate_constant_cm3_per_molecule_and_s": {"ωB97M-V": [-25.1, -22.6, -21.0, -19.8], "PW6B95-D3(BJ)": [-25.8, -23.1, -21.4, -20.1], "PBE0-D3(BJ)": [-25.0, -22.6, -20.9, -19.7], "r²SCAN-D4": [-22.7, -20.7, -19.4, -18.5], "CCSD(T)": [-26.5, -23.7, -21.9, -20.6], "range": [3.8, 3.0, 2.5, 2.1]}, "ωB97M-V_log10_chance_per_collision": [-15.8, -13.4, -11.8, -10.6], "ωB97M-V_limited_at_300_°C_by": "a saddle", "ωB97M-V_tunnelling_factor_at_the_highest_saddle": [1.1, 1.0, 1.0, 1.0]}, "run_times": ["search over shapes, conformers and spins, with the learned potential OrbMol-v2, 4 runs (2 to 7 atoms): 10 to 24 s each on 4 vCPUs (AMD EPYC).", "ωB97X-D3(BJ) relaxations and vibrations, and single points in four functionals, in PySCF, 2 runs (7 atoms): 2,070 to 2,696 s each on 16 vCPUs (AMD EPYC).", "ωB97X-D3(BJ) relaxations and vibrations, and single points in four functionals, in PySCF, 2 runs (2 atoms): 8 to 10 s each on 4 vCPUs (AMD EPYC).", "search for a reaction's path, with the learned potential OrbMol-v2, 2 runs (9 atoms): 212 to 257 s each on 16 vCPUs (AMD EPYC).", "ωB97X-D3(BJ) saddle search and vibrations, and single points in four functionals, in PySCF (9 atoms): 919 s on 8 vCPUs (AMD EPYC).", "ωB97X-D3(BJ) relaxation of a complex, its vibrations, and single points in four functionals, in PySCF (9 atoms): 740 s on 8 vCPUs (AMD EPYC).", "CCSD(T) in a triple-zeta basis, and MP2 in that and a quadruple-zeta one, in PySCF, 3 runs (7 to 9 atoms): 641 to 1,003 s each on 16 vCPUs (AMD EPYC, Intel Xeon).", "CCSD(T) in a triple-zeta basis, and MP2 in that and a quadruple-zeta one, in PySCF, 2 runs (2 atoms): 4 s each on 4 vCPUs (AMD EPYC)."]}